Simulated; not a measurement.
{"formula": "Cu6MnCm4S10", "space_group": "P-1", "property": "orbital make-up of the electronic states", "method": {"name": "r²SCAN, with Löwdin's projections of the states", "program": "our DFT code", "known_error": "In our tests on 61 crystals, our DFT code and VASP agreed within 0.05 eV on a centre and 1 point on a share nine times in ten, but another choice of orbitals often changes a share by 10 to 60% of itself, and typically moves a centre by 0.1 eV, or by 0.3 for an early metal's d and 0.7 for a metal's p."}, "notes": ["Our DFT code projects the states on free atoms' orbitals, made orthogonal by Löwdin's method, and our own script averages over energy, so counts and shares are approximate.", "A shell's centre is the mean energy of the middle 80% of its filled states, over all its element's atoms, and its marks are the means around their 10% and 90% points. Its count includes its share of the bonds, so a formally empty shell has one too.", "Energies are from the valence-band top, and states are counted down to −12 eV, or −17 for Cm 6d and S 3p. A shell may have gaps between its marks, so its centre is a mean and needn't be a level. Weight in a distant band can pull a mark far out, and the centre too.", "In reality the 5f states of Cm are much changed by spin–orbit coupling and by correlation, which are left out, so their figures are only a rough guide.", "The shares of the highest filled and the lowest empty state are means over any states that are degenerate with them. Those within 0.3 eV can differ, since a flatter band nearby can outweigh that state.", "The rest of the states lies in shells that aren't named, such as most elements' outer s, or in no orbital, as between the atoms. Most metals' empty p shells aren't projected on, so their neighbours' counts and shares take in part of that weight.", "The d shell of Cm is wide enough to take in part of the neighbours' states, so its weight in the filled states can be too high.", "The remaining notes are on the crystal's structure and ground state.", "Nearly all the compounds of Cm from which the hull is built are copies of like elements' compounds, so a missing competing phase is likelier than usual.", "r²SCAN can choose the wrong magnetic order, or give one to a crystal that really has none."], "caution": "The crystal's structure or ground state is in some doubt; see the notes after the results.", "structure": {"cell": {"a": 6.497, "b": 7.134, "c": 8.713, "alpha": 83.75, "beta": 74.45, "gamma": 89.92}, "sites": [["Cu", "2i", 0.0638, 0.8417, 0.5507], ["Cu", "2i", 0.1558, 0.3987, 0.0728], ["Cu", "2i", 0.278, 0.6966, 0.1555], ["Mn", "1a", 0, 0, 0], ["Cm", "2i", 0.2255, 0.4283, 0.6692], ["Cm", "2i", 0.4339, 0.0887, 0.2551], ["S", "2i", 0.0291, 0.9094, 0.2829], ["S", "2i", 0.1781, 0.4064, 0.3339], ["S", "2i", 0.1986, 0.69, 0.909], ["S", "2i", 0.369, 0.2005, 0.9217], ["S", "2i", 0.4208, 0.7716, 0.4999]], "relaxed_in": "r²SCAN", "starting_structure": "a guess, made by putting other elements into another crystal's structure, with its cell estimated from like compounds, by learned potentials and a fit to DFT's volumes"}, "values": {"filled_shells": {"Cu 3d": {"electrons_per_atom": 9.7, "centre_eV": -2.14, "lower_mark_eV": -4.1, "upper_mark_eV": -0.8}, "Mn 3d": {"electrons_per_atom": 5.3, "centre_eV": -3.08, "lower_mark_eV": -4.8, "upper_mark_eV": -1.3}, "Cm 6d": {"electrons_per_atom": 2.0, "centre_eV": null, "lower_mark_eV": null, "upper_mark_eV": -1.2}, "Cm 5f": {"electrons_per_atom": 7.2, "centre_eV": -3.21, "lower_mark_eV": -3.8, "upper_mark_eV": -2.6}, "S 3p": {"electrons_per_atom": 4.8, "centre_eV": -3.64, "lower_mark_eV": -5.7, "upper_mark_eV": -0.8}}, "shares_within_0.3_eV_of_the_valence_band_top_percent": {"S 3p": 46, "Cu 3d": 39, "Mn 3d": 5, "Cm 6d": 3, "Cm 5f": 3, "the rest": 4}, "shares_within_0.3_eV_of_the_conduction_band_bottom_percent": {"Cm 5f": 71, "Cm 6d": 13, "Mn 3d": 5, "S 3p": 2, "Cu 3d": 2, "the rest": 8}, "shares_of_the_highest_filled_state_percent": {"S 3p": 45, "Cu 3d": 33, "Mn 3d": 12, "Cm 6d": 4, "Cm 5f": 2, "the rest": 4}, "shares_of_the_lowest_empty_state_percent": {"Cm 6d": 34, "Cm 5f": 23, "Mn 3d": 22, "Cu 3d": 5, "S 3p": 4, "the rest": 12}}, "ground_state": {"method": "r²SCAN", "program": "our DFT code", "energy_above_hull_meV_per_atom": 12, "magnetic_order": "antiferromagnetic"}, "notes_on_the_results": {"notes": ["Part of Cm 6d lies far down, among the s bands, which pull its lower mark down to −13.2 eV, and can pull its centre too, which comes out at −4.83 eV, so neither is given as a value.", "The remaining notes are on the crystal's structure and ground state.", "Without a U, the gap in r²SCAN of a compound with moments on an open d shell can be several times too narrow."]}, "run_times": {"this_property": ["Our DFT code, r²SCAN single point with density of states (42 atoms, 36 k-points, 252-point k-mesh for the density of states, spin-polarised): 9.2 min on 16 vCPUs (Intel Xeon)."]}}